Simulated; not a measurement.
{"material": "Pn-3m Cu₂O(110) on Pa-3 SrN₂O₆(110)", "family": "junctions of semiconductors and insulators", "design": {"substrate": "SrN2O6", "film": "Cu2O", "fit": 1}, "method": "One abrupt interface between two stoichiometric slabs in vacuum, at 0 K, with the film strained to the substrate. Indices are on the axes of each space group's standard setting. Each crystal was relaxed beforehand in r²SCAN+rVV10 in VASP. The learned potential PET-MAD ranked its faces and endings, and with D3 chose the arrangement, and but for magnetic metals and some other magnets set the film's thinning and inner displacements and each slab's far face, which DFT holds as they are. r²SCAN+rVV10 in our DFT code (PAW, 480 eV, dipole correction) relaxed up to 6 Å on each side of the interface, and the same atoms of each slab alone, for up to three pairs of endings. The values are those of the pair with the highest work of separation less the cost of its two cuts, which is the potential's less what the bare slabs gain in DFT. Band edges are those of the unstrained bulk crystals in HSE06, plus any spin–orbit shift from r²SCAN in VASP, lined up by the atoms' potentials in each slab's middle, and followed to the interface along any field there.", "check_against_measurements": {"summary": "The valence offsets were compared with published measurements on 103 pairs, whatever face was measured, and the conduction offsets on 40, many of them derived from measured gaps. They were 0.91 and 0.93 eV off (root mean square). Half of the valence offsets were within 0.38 eV, but 19 missed by over 1 eV, and the worst by 3.9 eV. Sorted afterwards, those with a face that is said to be made neutral by a partly filled plane, or with a warning of a field, did no better than predicting no change, and those with a gap of over 6 eV were about 1.2 eV off. The work and the dipole are unchecked. About a fifth of the library was added after this comparison: most of its magnets, ordered alloys and semimetals, every crystal of over 24 atoms, and those with Pr, Nd or a noble gas.", "properties": {"valence offset": {"bar": "missed, with a mean error in a change of 0.92 eV, against a bar of 0.35 and 1.76 for predicting no change", "least_change_taken_as_resolved": "0.95 eV"}, "conduction offset": {"bar": "missed, with a mean error in a change of 0.70 eV, against a bar of 0.35 and 1.42 for predicting no change", "least_change_taken_as_resolved": "0.95 eV"}}}, "warnings": ["Only those faces of SrN₂O₆ that have small cells were tried, so it may have one of lower energy.", "Nothing tests how far the two crystals would react in time, or whether this interface could be grown. Other faces, endings or oxygen contents can give very different values."], "caution": "Some of these results are doubtful; see the notes after them.", "substrate": {"formula": "SrN2O6", "space_group": "Pa-3", "lattice_lengths_A": [7.684, 7.684, 7.684], "face": "(110)", "cells_in_the_ending": 1, "outer_planes_before_relaxing": "O₃, NO at 0.4 Å, Sr₂N₂O₂ at 1.4 Å, O₂ at 1.6 Å", "on_the_relaxed_bare_face": "each element's outermost atom lies at a depth of 0.0 Å for O, 0.5 Å for N and 2.0 Å for Sr", "hse06_gap_eV": 5.78, "r2scan_rvv10_gap_without_spin_orbit_coupling_eV": 4.31, "spin_orbit_coupling_included": true, "bare_ionisation_energy_eV": 9.16, "bare_electron_affinity_eV": 3.38}, "film": {"formula": "Cu2O", "space_group": "Pn-3m", "lattice_lengths_A": [4.24, 4.24, 4.24], "face": "(110)", "cells_in_the_ending": 1, "outer_planes_before_relaxing": "Cu, Cu₂O₂ at 1.5 Å, Cu₂ at 3.0 Å (the cut goes through a plane of Cu₂, and leaves it partly filled, with Cu)", "on_the_relaxed_bare_face": "each element's outermost atom lies at a depth of 0.0 Å for Cu and 0.5 Å for O", "note": "The lattice lengths are the unstrained crystal's, and the bare levels the strained film's.", "hse06_gap_eV": 1.95, "r2scan_rvv10_gap_without_spin_orbit_coupling_eV": 0.79, "spin_orbit_coupling_included": true, "bare_ionisation_energy_eV": 5.23, "bare_electron_affinity_eV": 3.27}, "fit": "3 cells of Cu₂O(110) on 1 of SrN₂O₆(110), with [1-11] along [001], in 83.5 Å² and 270 atoms; the film is strained by +4.6% and +4.6% in the plane and −8.0% along its normal", "values": {"valence_offset_eV": 3.95, "conduction_offset_eV": 0.13, "work_of_separation_J_per_m2": 0.51, "shortest_distance_across_A": 1.89, "interface_dipole_eV": 0.02, "alignment": "between types I and II, as the two conduction edges are nearly level"}, "standard_errors": {}, "definitions": {"valence_offset_eV": "The film's valence edge less the substrate's.", "conduction_offset_eV": "The film's conduction edge less the substrate's.", "work_of_separation_J_per_m2": "The energy to part the interface into two relaxed slabs, with the film still strained.", "shortest_distance_across_A": "The shortest distance between an atom of the substrate and one of the film.", "interface_dipole_eV": "How far joining raises the film's levels against the substrate's, from where a common vacuum level puts them."}, "search": ["the learned potential PET-MAD, with D3's dispersion, relaxed 32 placings, and has a work of separation of 0.66 J/m² for this one", "SrN₂O₆ ends, before relaxing and in one cell of its face, in O₃, NO at 0.4 Å, Sr₂N₂O₂ at 1.4 Å, O₂ at 1.6 Å", "Cu₂O ends, before relaxing and in one cell of its face, in Cu, Cu₂O₂ at 1.5 Å, Cu₂ at 3.0 Å (the cut goes through a plane of Cu₂, and leaves it partly filled, with Cu)"], "other_endings": [], "bonding": "shortest distance across 1.89 Å (Cu–O, the film's atom first); contacts within 1.17 times their covalent radii and 0.7 Å of both atoms' shortest: Cu–O 3.6 per nm² at 1.89–2.16 Å, O–Sr 1.2 per nm² at 2.58 Å, Cu–Sr 1.2 per nm² at 3.23 Å", "structure": {"cell_A": [[7.684, 0.0, 0.0], [0.0, 10.867, 0.0], [0.0, 0.0, 56.0]], "symbols": "O O O O N O O Sr Sr N N O O N O O O O O O O O N O O Sr Sr N N O O N O O O O O O O O N O O Sr Sr N N O O N O O O O O O O O N O O Sr Sr N N O O N O O O O O O O O N O O Sr Sr N N O O N O O O O O O O O N O O Sr Sr N N O O N O O O O O O O O N O O Sr Sr N N O O N O O O O Cu Cu Cu O O Cu Cu Cu Cu O O Cu Cu Cu Cu O O Cu Cu Cu Cu O O Cu Cu Cu Cu O O Cu Cu Cu Cu O O Cu Cu Cu Cu O O Cu Cu Cu Cu O O Cu Cu Cu Cu O O Cu Cu Cu Cu O O Cu Cu Cu Cu O O Cu Cu Cu Cu O O Cu Cu Cu Cu O O Cu Cu Cu Cu O O Cu Cu Cu Cu O O Cu Cu Cu Cu O O Cu Cu Cu Cu O O Cu Cu Cu Cu O O Cu Cu Cu Cu O O Cu Cu Cu Cu O O Cu Cu Cu Cu O O Cu Cu Cu Cu O O Cu Cu Cu Cu O O Cu Cu Cu Cu O O Cu", "substrate_atoms": 126, "positions_from_the_learned_potential_A": [[0.9, 1.48, 7.12], [1.01, 3.65, 7.11], [5.48, 4.46, 7.98], [2.03, 6.68, 7.96], [0.66, 2.59, 7.62], [7.68, 2.62, 8.72], [3.64, 7.66, 9.03], [0.04, 5.32, 9.02], [0.0, 0.12, 9.14], [2.54, 7.09, 9.01], [5.05, 3.92, 9.01], [4.09, 3.13, 9.0], [7.23, 8.35, 8.72], [6.41, 8.26, 9.66], [5.63, 4.15, 10.12], [1.93, 6.91, 10.12], [2.09, 9.84, 10.19], [2.19, 1.14, 10.27], [6.14, 7.16, 10.17], [5.85, 9.31, 10.1], [5.92, 1.32, 10.62], [1.72, 4.02, 10.66], [2.64, 0.02, 10.61], [3.62, 10.81, 11.36], [0.17, 5.12, 11.71], [3.85, 2.79, 11.64], [3.81, 8.13, 11.63], [6.42, 1.02, 11.73], [1.19, 4.41, 11.73], [7.46, 0.32, 11.76], [4.02, 5.53, 11.97], [5.04, 5.48, 12.7], [5.9, 1.42, 12.78], [1.7, 4.07, 12.83], [1.76, 7.09, 13.05], [1.64, 9.26, 13.03], [5.48, 4.38, 13.09], [5.61, 6.54, 13.03], [5.52, 9.51, 13.32], [2.1, 1.3, 13.36], [1.2, 8.15, 13.4], [0.17, 8.1, 14.13], [3.67, 2.42, 14.38], [0.0, 0.0, 14.43], [0.0, 5.43, 14.43], [2.65, 1.69, 14.43], [5.04, 9.18, 14.43], [4.01, 8.45, 14.48], [7.52, 2.76, 14.73], [6.49, 2.72, 15.46], [5.59, 9.56, 15.5], [2.17, 1.35, 15.54], [2.1, 4.37, 15.73], [2.17, 6.55, 15.78], [6.01, 1.6, 15.79], [5.94, 3.78, 15.84], [6.01, 6.8, 16.03], [1.74, 9.45, 16.08], [2.65, 5.43, 16.12], [3.67, 5.39, 16.85], [0.17, 10.57, 17.1], [3.84, 8.15, 17.15], [3.84, 2.72, 17.15], [6.49, 6.46, 17.15], [1.2, 9.84, 17.15], [7.52, 5.73, 17.19], [4.01, 0.05, 17.44], [5.04, 0.0, 18.17], [5.94, 6.85, 18.21], [1.68, 9.5, 18.26], [1.74, 1.65, 18.45], [1.68, 3.83, 18.5], [5.52, 9.75, 18.51], [5.59, 1.07, 18.56], [5.52, 4.08, 18.75], [2.1, 6.74, 18.8], [1.2, 2.72, 18.84], [0.17, 2.67, 19.56], [3.67, 7.85, 19.81], [0.0, 5.43, 19.86], [0.0, 0.0, 19.86], [2.65, 7.12, 19.86], [5.04, 3.74, 19.86], [4.01, 3.02, 19.91], [7.52, 8.2, 20.16], [6.49, 8.15, 20.89], [5.59, 4.13, 20.93], [2.18, 6.78, 20.98], [2.04, 9.77, 21.33], [2.17, 1.07, 21.3], [6.02, 7.05, 21.25], [5.94, 9.21, 21.28], [6.02, 1.36, 21.58], [1.78, 4.02, 21.57], [2.62, 10.83, 21.66], [3.67, 10.78, 22.34], [0.28, 5.21, 22.58], [3.88, 2.7, 22.53], [3.86, 8.13, 22.52], [6.46, 1.01, 22.68], [1.28, 4.45, 22.62], [7.5, 0.3, 22.75], [4.06, 5.5, 22.95], [5.07, 5.42, 23.66], [5.88, 1.35, 23.75], [1.77, 4.12, 23.73], [1.84, 7.13, 24.23], [1.66, 9.29, 24.22], [5.57, 4.31, 23.94], [5.6, 6.47, 24.13], [5.68, 9.34, 24.27], [2.28, 1.3, 24.3], [1.31, 8.18, 24.67], [0.41, 8.11, 25.54], [3.52, 2.45, 25.66], [7.61, 0.04, 25.31], [0.05, 5.48, 25.14], [2.68, 1.6, 25.44], [5.03, 9.17, 25.32], [3.99, 8.53, 25.37], [0.02, 2.9, 25.59], [6.71, 2.91, 26.37], [5.5, 9.74, 26.39], [2.12, 0.92, 26.42], [6.26, 1.84, 26.79], [6.24, 4.03, 26.72], [6.72, 10.27, 48.89], [1.31, 9.84, 48.21], [6.37, 7.98, 48.2], [5.67, 0.9, 48.31], [4.56, 7.9, 48.25], [3.84, 8.93, 46.93], [6.23, 0.12, 46.68], [6.38, 8.07, 45.5], [1.24, 9.87, 45.49], [3.11, 9.96, 45.55], [7.05, 9.81, 45.46], [6.34, 10.84, 44.12], [3.77, 9.03, 44.12], [1.21, 9.93, 42.74], [6.33, 8.11, 42.74], [5.63, 0.96, 42.74], [4.48, 8.03, 42.74], [3.77, 9.02, 41.36], [6.33, 10.84, 41.36], [6.33, 8.12, 39.99], [1.21, 9.93, 39.98], [3.07, 10.02, 39.98], [7.04, 9.84, 39.98], [6.34, 10.84, 38.6], [3.77, 9.03, 38.6], [1.21, 9.93, 37.23], [6.33, 8.11, 37.22], [5.63, 0.96, 37.22], [4.48, 8.03, 37.22], [3.77, 9.02, 35.85], [6.33, 10.84, 35.84], [6.33, 8.12, 34.47], [1.21, 9.93, 34.46], [3.07, 10.02, 34.46], [7.04, 9.84, 34.47], [6.34, 10.84, 33.09], [3.77, 9.03, 33.08], [1.22, 9.88, 31.74], [6.34, 8.06, 31.7], [5.68, 0.95, 31.69], [4.48, 8.02, 31.72], [3.75, 9.03, 30.36], [6.37, 10.81, 30.27], [6.24, 8.11, 29.03], [1.17, 9.95, 29.1], [3.02, 10.16, 29.08], [7.05, 9.77, 28.93], [1.62, 1.87, 27.96], [1.6, 6.65, 48.89], [3.88, 6.22, 48.21], [1.25, 4.36, 48.2], [0.54, 8.15, 48.31], [7.12, 4.28, 48.25], [6.4, 5.3, 46.93], [1.1, 7.36, 46.68], [1.26, 4.44, 45.5], [3.8, 6.24, 45.49], [5.67, 6.34, 45.55], [1.93, 6.19, 45.46], [1.21, 7.21, 44.12], [6.33, 5.4, 44.12], [3.77, 6.31, 42.74], [1.21, 4.49, 42.74], [0.51, 8.21, 42.74], [7.04, 4.41, 42.74], [6.34, 5.4, 41.36], [1.21, 7.22, 41.36], [1.21, 4.5, 39.99], [3.77, 6.3, 39.98], [5.63, 6.39, 39.98], [1.92, 6.22, 39.98], [1.21, 7.21, 38.6], [6.33, 5.4, 38.6], [3.77, 6.31, 37.23], [1.21, 4.49, 37.22], [0.51, 8.21, 37.22], [7.04, 4.41, 37.22], [6.34, 5.4, 35.85], [1.21, 7.22, 35.84], [1.21, 4.5, 34.47], [3.77, 6.3, 34.46], [5.63, 6.39, 34.46], [1.92, 6.22, 34.47], [1.21, 7.21, 33.09], [6.33, 5.4, 33.08], [3.74, 6.32, 31.72], [1.17, 4.55, 31.75], [0.51, 8.17, 31.69], [7.01, 4.46, 31.68], [6.33, 5.58, 30.34], [1.16, 7.23, 30.21], [1.26, 4.63, 29.09], [3.64, 6.46, 29.0], [5.5, 6.39, 28.87], [1.83, 6.32, 28.79], [4.34, 9.69, 27.89], [4.16, 3.03, 48.89], [6.44, 2.59, 48.21], [3.81, 0.73, 48.2], [3.1, 4.53, 48.31], [2.0, 0.66, 48.25], [1.28, 1.68, 46.93], [3.67, 3.74, 46.68], [3.82, 0.82, 45.5], [6.36, 2.62, 45.49], [0.55, 2.71, 45.55], [4.49, 2.57, 45.46], [3.77, 3.59, 44.12], [1.21, 1.78, 44.12], [6.33, 2.69, 42.74], [3.77, 0.87, 42.74], [3.07, 4.58, 42.74], [1.92, 0.78, 42.74], [1.21, 1.78, 41.36], [3.77, 3.59, 41.36], [3.77, 0.87, 39.99], [6.33, 2.68, 39.98], [0.51, 2.77, 39.98], [4.48, 2.6, 39.98], [3.77, 3.59, 38.6], [1.21, 1.78, 38.6], [6.33, 2.69, 37.23], [3.77, 0.87, 37.22], [3.07, 4.58, 37.22], [1.92, 0.78, 37.22], [1.21, 1.78, 35.85], [3.77, 3.59, 35.84], [3.77, 0.87, 34.47], [6.33, 2.68, 34.46], [0.51, 2.77, 34.46], [4.48, 2.6, 34.47], [3.77, 3.59, 33.09], [1.21, 1.78, 33.08], [6.35, 2.7, 31.79], [3.82, 0.85, 31.77], [3.03, 4.61, 31.76], [1.96, 0.72, 31.79], [1.31, 1.83, 30.46], [3.75, 3.54, 30.43], [3.72, 1.04, 29.16], [6.47, 2.5, 29.29], [0.61, 2.89, 29.11], [4.62, 2.65, 29.07], [5.07, 4.48, 28.49]], "relaxed_positions_A": [[0.9, 1.48, 7.12], [1.01, 3.65, 7.11], [5.48, 4.46, 7.98], [2.03, 6.68, 7.96], [0.66, 2.59, 7.62], [7.68, 2.62, 8.72], [3.64, 7.66, 9.03], [0.04, 5.32, 9.02], [0.0, 0.12, 9.14], [2.54, 7.09, 9.01], [5.05, 3.92, 9.01], [4.09, 3.13, 9.0], [7.23, 8.35, 8.72], [6.41, 8.26, 9.66], [5.63, 4.15, 10.12], [1.93, 6.91, 10.12], [2.09, 9.84, 10.19], [2.19, 1.14, 10.27], [6.14, 7.16, 10.17], [5.85, 9.31, 10.1], [5.92, 1.32, 10.62], [1.72, 4.02, 10.66], [2.64, 0.02, 10.61], [3.62, 10.81, 11.36], [0.17, 5.12, 11.71], [3.85, 2.79, 11.64], [3.81, 8.13, 11.63], [6.42, 1.02, 11.73], [1.19, 4.41, 11.73], [7.46, 0.32, 11.76], [4.02, 5.53, 11.97], [5.04, 5.48, 12.7], [5.9, 1.42, 12.78], [1.7, 4.07, 12.83], [1.76, 7.09, 13.05], [1.64, 9.26, 13.03], [5.48, 4.38, 13.09], [5.61, 6.54, 13.03], [5.52, 9.51, 13.32], [2.1, 1.3, 13.36], [1.2, 8.15, 13.4], [0.17, 8.1, 14.13], [3.67, 2.42, 14.38], [0.0, 0.0, 14.43], [0.0, 5.43, 14.43], [2.65, 1.69, 14.43], [5.04, 9.18, 14.43], [4.01, 8.45, 14.48], [7.52, 2.76, 14.73], [6.49, 2.72, 15.46], [5.59, 9.56, 15.5], [2.17, 1.35, 15.54], [2.1, 4.37, 15.73], [2.17, 6.55, 15.78], [6.01, 1.6, 15.79], [5.94, 3.78, 15.84], [6.01, 6.8, 16.03], [1.74, 9.45, 16.08], [2.65, 5.43, 16.12], [3.67, 5.39, 16.85], [0.17, 10.57, 17.1], [3.84, 8.15, 17.15], [3.84, 2.72, 17.15], [6.49, 6.46, 17.15], [1.2, 9.84, 17.15], [7.52, 5.73, 17.19], [4.01, 0.05, 17.44], [5.04, 0.0, 18.17], [5.94, 6.85, 18.21], [1.68, 9.5, 18.26], [1.74, 1.65, 18.45], [1.68, 3.83, 18.5], [5.52, 9.75, 18.51], [5.59, 1.07, 18.56], [5.52, 4.08, 18.75], [2.1, 6.74, 18.8], [1.2, 2.72, 18.84], [0.17, 2.67, 19.56], [3.67, 7.85, 19.81], [0.0, 5.43, 19.86], [0.0, 0.0, 19.86], [2.65, 7.12, 19.86], [5.04, 3.74, 19.86], [4.01, 3.02, 19.91], [7.52, 8.2, 20.16], [6.49, 8.15, 20.89], [5.59, 4.13, 20.93], [2.17, 6.78, 20.97], [2.11, 9.82, 21.19], [2.23, 1.12, 21.22], [6.03, 7.05, 21.25], [5.93, 9.21, 21.24], [5.95, 1.38, 21.47], [1.73, 4.07, 21.63], [2.67, 10.87, 21.58], [3.67, 10.8, 22.33], [0.29, 5.38, 22.57], [3.85, 2.85, 22.6], [3.84, 8.13, 22.54], [6.44, 1.03, 22.56], [1.25, 4.61, 22.67], [7.49, 0.35, 22.58], [4.27, 5.64, 23.16], [5.33, 5.39, 23.82], [5.9, 1.38, 23.63], [1.78, 4.36, 23.78], [1.83, 7.19, 24.21], [1.61, 9.33, 23.96], [5.74, 4.21, 23.84], [5.93, 6.3, 24.42], [5.76, 9.32, 24.07], [2.11, 1.4, 24.07], [1.32, 8.28, 24.56], [0.5, 8.31, 25.52], [3.5, 2.52, 25.31], [7.62, 0.1, 25.23], [0.45, 5.64, 25.81], [2.64, 1.65, 25.17], [5.09, 9.18, 25.12], [4.04, 8.52, 25.14], [0.16, 2.97, 25.64], [6.69, 2.96, 26.18], [5.51, 9.75, 26.18], [2.23, 0.94, 26.18], [6.15, 1.88, 26.46], [6.18, 4.06, 26.52], [6.53, 10.01, 48.54], [1.13, 9.58, 47.86], [6.19, 7.71, 47.86], [5.48, 0.64, 47.96], [4.37, 7.64, 47.9], [3.65, 8.66, 46.58], [6.04, -0.15, 46.33], [6.2, 7.8, 45.15], [1.05, 9.6, 45.15], [2.92, 9.7, 45.21], [6.87, 9.55, 45.11], [6.15, 10.57, 43.78], [3.59, 8.76, 43.77], [1.02, 9.67, 42.4], [6.15, 7.85, 42.39], [5.44, 0.7, 42.4], [4.29, 7.77, 42.4], [3.59, 8.76, 41.02], [6.15, 10.57, 41.01], [6.15, 7.86, 39.64], [1.02, 9.66, 39.64], [2.88, 9.75, 39.64], [6.85, 9.58, 39.64], [6.15, 10.57, 38.26], [3.59, 8.76, 38.25], [1.02, 9.67, 36.88], [6.15, 7.85, 36.88], [5.44, 0.7, 36.88], [4.29, 7.77, 36.88], [3.59, 8.76, 35.5], [6.15, 10.57, 35.49], [6.15, 7.86, 34.12], [1.02, 9.66, 34.12], [2.88, 9.75, 34.12], [6.85, 9.58, 34.12], [6.15, 10.57, 32.74], [3.59, 8.76, 32.73], [1.08, 9.54, 31.38], [6.2, 7.79, 31.34], [5.51, 0.69, 31.33], [4.32, 7.77, 31.36], [3.54, 8.8, 30.04], [6.21, 10.54, 29.91], [6.07, 7.86, 28.67], [1.01, 9.72, 28.72], [2.86, 9.93, 28.73], [6.89, 9.52, 28.54], [1.59, 1.8, 27.74], [1.41, 6.39, 48.54], [3.69, 5.95, 47.86], [1.06, 4.09, 47.86], [0.36, 7.88, 47.96], [6.93, 4.02, 47.9], [6.21, 5.04, 46.58], [0.92, 7.1, 46.33], [1.07, 4.18, 45.15], [3.61, 5.98, 45.15], [5.48, 6.07, 45.21], [1.74, 5.93, 45.11], [1.03, 6.95, 43.78], [6.15, 5.14, 43.77], [3.58, 6.04, 42.4], [1.02, 4.23, 42.39], [0.32, 7.94, 42.4], [6.85, 4.14, 42.4], [6.15, 5.14, 41.02], [1.03, 6.95, 41.01], [1.02, 4.23, 39.64], [3.59, 6.04, 39.64], [5.44, 6.13, 39.64], [1.73, 5.95, 39.64], [1.03, 6.95, 38.26], [6.15, 5.14, 38.25], [3.58, 6.04, 36.88], [1.02, 4.23, 36.88], [0.32, 7.94, 36.88], [6.85, 4.14, 36.88], [6.15, 5.14, 35.5], [1.03, 6.95, 35.49], [1.02, 4.23, 34.12], [3.59, 6.04, 34.12], [5.44, 6.13, 34.12], [1.73, 5.95, 34.12], [1.03, 6.95, 32.74], [6.15, 5.14, 32.73], [3.58, 6.07, 31.37], [0.98, 4.32, 31.4], [0.38, 7.82, 31.24], [6.81, 4.23, 31.3], [6.08, 5.39, 30.01], [0.93, 6.94, 29.67], [1.06, 4.38, 28.73], [3.34, 6.24, 28.5], [5.22, 6.19, 28.52], [1.52, 6.06, 28.12], [4.38, 9.58, 27.71], [3.97, 2.77, 48.54], [6.25, 2.33, 47.86], [3.63, 0.47, 47.86], [2.92, 4.26, 47.96], [1.81, 0.39, 47.9], [1.09, 1.42, 46.58], [3.48, 3.48, 46.33], [3.64, 0.56, 45.15], [6.17, 2.36, 45.15], [0.36, 2.45, 45.21], [4.3, 2.31, 45.11], [3.59, 3.33, 43.78], [1.03, 1.52, 43.77], [6.15, 2.42, 42.4], [3.59, 0.61, 42.39], [2.88, 4.32, 42.4], [1.73, 0.52, 42.4], [1.03, 1.52, 41.02], [3.59, 3.33, 41.01], [3.58, 0.61, 39.64], [6.15, 2.42, 39.64], [0.32, 2.51, 39.64], [4.29, 2.33, 39.64], [3.59, 3.33, 38.26], [1.03, 1.52, 38.25], [6.15, 2.42, 36.88], [3.59, 0.61, 36.88], [2.88, 4.32, 36.88], [1.73, 0.52, 36.88], [1.03, 1.52, 35.5], [3.59, 3.33, 35.49], [3.58, 0.61, 34.12], [6.15, 2.42, 34.12], [0.32, 2.51, 34.12], [4.29, 2.33, 34.12], [3.59, 3.33, 32.74], [1.03, 1.52, 32.73], [6.18, 2.46, 31.44], [3.65, 0.57, 31.47], [2.83, 4.36, 31.41], [1.78, 0.41, 31.48], [1.1, 1.52, 30.18], [3.56, 3.31, 30.08], [3.58, 0.8, 28.9], [6.25, 2.27, 28.94], [0.41, 2.64, 28.87], [4.4, 2.44, 28.68], [4.85, 4.28, 28.21]], "largest_force_eV_per_A": 0.192}, "notes_on_the_results": {"warnings": ["Cu₂O's bare levels, and so the dipole, are those of its partly filled plane, and may be far from a real surface's. So may the line-up, where the crystals hardly bond.", "The joined cell has rearranged, moving an atom of Cu in Cu₂O by 1.8 Å, and another search could end elsewhere.", "Alone, the slab of Cu₂O has rearranged, moving an atom of Cu by 2.0 Å, much as in the joined cell. Its bare levels are that slab's, and the work is measured against it."]}, "run_times": ["structure search with the learned potential PET-MAD and D3 (270 atoms): 941 s on 16 vCPUs (AMD EPYC).", "r²SCAN+rVV10 potentials and edges of a bulk crystal in our DFT code, 2 runs (6 to 36 atoms): 6 s each on 16 vCPUs (AMD EPYC).", "HSE06 band edges of a bulk crystal in our DFT code (36 atoms): 16 s on 60 vCPUs (AMD EPYC).", "HSE06 band edges of a bulk crystal in our DFT code (6 atoms): 9 s on 16 vCPUs (AMD EPYC).", "r²SCAN+rVV10 relaxation of a slab in our DFT code, 4 runs (126 to 270 atoms): 148 to 3,783 s each on 16 vCPUs (AMD EPYC, Intel Xeon).", "r²SCAN+rVV10 single point of a slab in our DFT code, 3 runs (126 to 270 atoms): 47 to 532 s each on 16 vCPUs (AMD EPYC)."]}